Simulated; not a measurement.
{"formula": "Y2In3Sn", "space_group": "Pmm2", "property": "Bader charges", "method": {"name": "r²SCAN, with Bader's analysis of the density", "program": "our DFT code", "known_error": "In our tests on over 100 crystals, our DFT code's and VASP's mean charges of an element differed by 0.01 e in the median, and by about 0.3 e at most, in perchlorates, where our DFT code's match a calculation with all the electrons."}, "notes": ["Sites are numbered by element in the order of the structure's list, and are given only where an element's atoms differ by 0.05 e or more.", "A Bader charge is not an oxidation state: in a salt it's usually smaller, and in an alloy it also counts how the atoms share the space.", "Our own script averages the atoms' charges, and gives any maximum of the density on a bond between two like atoms of a non-metal or metalloid to those atoms.", "Electrons between the atoms, as in an electride, count as an atom's unless the density has a maximum there.", "The values leave out spin–orbit coupling."], "caution": "The crystal's structure or ground state is in some doubt; see the notes after the results.", "values": {"mean_charges_e": {"Y": 1.39, "In": -0.63, "Sn": -0.89}, "charges_of_unlike_sites_e": {"In1": -0.69, "In2": -0.59, "In3": -0.61}, "mean_basin_volumes_Å3": {"Y": 18.7, "In": 28.2, "Sn": 30.8}}, "structure": {"cell": {"a": 3.511, "b": 5.054, "c": 8.615}, "sites": [["Y", "1a", 0, 0, 0], ["Y", "1b", 0, 0.5, 0.5043], ["In", "1c", 0.5, 0, 0.3332], ["In", "1c", 0.5, 0, 0.665], ["In", "1d", 0.5, 0.5, 0.1738], ["Sn", "1d", 0.5, 0.5, 0.8374]], "relaxed_in": "r²SCAN", "starting_structure": "a guess, made by putting other elements into a known structure and scaling its cell"}, "ground_state": {"method": "r²SCAN", "program": "our DFT code", "energy_above_hull_meV_per_atom": 142, "magnetic_order": "none"}, "notes_on_the_results": {"notes": ["The remaining notes are on the crystal's structure and ground state.", "The crystal's relaxation moved far from the starting structure."]}, "run_times": {"this_property": ["Our DFT code, r²SCAN single point with Bader charges (6 atoms, 560 k-points): 33 s on 4 vCPUs (AMD EPYC)."]}}